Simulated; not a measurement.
{"property": "segregation of a dopant, solute or vacancy to a planar fault", "host": "GaAs", "host_structure": "zinc-blende", "fault": "intrinsic stacking fault on (1 1 1)", "guest": "N on a site of As, neutral", "series": ["Guests on sites of As at the intrinsic stacking fault on (1 1 1) in zinc-blende GaAs"], "definition": "A segregation energy is that of the cell with the guest at a site, less that with it at the reference, 12.7 Å from the fault's middle. A negative one means that the fault binds the guest. The record is for this charge alone, which needn't be the stable one.", "method": "r²SCAN in VASP 6.6.1, with plane waves and PAW, in a fixed periodic cell of 192 sites, in which the faults lie 26 Å apart and the guest 13.9 Å from its images. The learned potential PET-MAD, which knows no charge, relaxed 20 starts, with the guest or its neighbours pushed off each site. r²SCAN relaxed every atom, from each ideal site, shaken and without symmetry. It took the PAW files As, Ga and N, and our own optimiser moved the atoms. Any Bader charges are critic2's, on VASP's grid, and any moments are within the PAW spheres. The plane waves had a cutoff of 500 eV, with Gaussian smearing of 0.01 eV, and energies are taken to zero width. The k-mesh was 2×2×1, shifted off Γ. Each final structure was run with and without spin, unless it had closed shells and a gap of over 0.4 eV, and the lower state kept. HSE06 and PBEsol repeated the main sites as single points on r²SCAN's structures, at 500 and 500 eV. The structures were scaled by 1.002 for PBEsol, which brings the pure host to that functional's own volume. HSE06 began from r²SCAN's spin, at the one k-point (¼, ¼, ¼) and with a coarser grid for the orbitals, and its energies add r²SCAN's change from those to its own mesh and grid. There is no spin–orbit coupling, and no vibration or temperature. Neighbours are listed out to 3.00 Å, or to 1.22 times the nearest one's distance if that is more. The clean fault's and the perfect crystal's values are from smaller cells, with their own meshes and cutoffs.", "known_errors": "No segregation energy has been checked against a measurement. Wider or longer cells moved ten guests' energies by 0.003 eV (3%) on average, and at most by 0.019. A search with about three times the starts, and harder shakes, changed one of 32 cases drawn at random by over 0.01 eV: an interstitial H, by 0.08. None of those guests had a lone pair. Any checks and tests that are quoted were made in another program, our DFT code, on like cells. On 33 cases in semiconductors, the two programs' segregation energies differed on average by 0.005 eV (2%) in r²SCAN and 0.004 (2%) in HSE06, and at most by 0.04 of 1.5 eV.", "segregation_energy_on_the_site_nearest_the_fault's_middle_eV": {"r2SCAN": 0.031, "HSE06": 0.018, "PBEsol": 0.021}, "agreement": "The methods agree on the sign. They span 0.013, or 56% of their mean size.", "lowest_site_near_the_fault": {"height_ang": -3.7, "segregation_energy_eV": {"r2SCAN": 0.01, "HSE06": 0.009, "PBEsol": 0.009}}, "sites": [{"height_ang": -0.41, "segregation_energy_eV": {"r2SCAN": 0.031, "HSE06": 0.018, "PBEsol": 0.021}, "r2SCAN": {"without_the_guest": {"stacking": "hexagonal", "neighbours_ang": "3 Ga at 2.459, 1 Ga at 2.467"}, "neighbours_ang": "3 Ga at 2.073, 1 Ga at 2.081", "move_off_the_site_ang": 0.01, "bader_charge_e": -1.4, "gap_on_a_mesh_that_misses_the_band_edges_eV": 1.39}}, {"height_ang": 2.88, "segregation_energy_eV": {"r2SCAN": 0.028, "HSE06": 0.016, "PBEsol": 0.017}, "r2SCAN": {"without_the_guest": {"stacking": "hexagonal", "neighbours_ang": "3 Ga at 2.457, 1 Ga at 2.467"}, "neighbours_ang": "3 Ga at 2.073, 1 Ga at 2.081", "move_off_the_site_ang": 0.0, "bader_charge_e": -1.4, "gap_on_a_mesh_that_misses_the_band_edges_eV": 1.38}}, {"height_ang": -3.7, "segregation_energy_eV": {"r2SCAN": 0.01, "HSE06": 0.009, "PBEsol": 0.009}, "r2SCAN": {"without_the_guest": {"stacking": "cubic", "neighbours_ang": "4 Ga at 2.457"}, "neighbours_ang": "4 Ga at 2.075", "move_off_the_site_ang": 0.01, "bader_charge_e": -1.4, "gap_on_a_mesh_that_misses_the_band_edges_eV": 1.37}}, {"height_ang": -10.25, "segregation_energy_eV": {"r2SCAN": 0.001}, "r2SCAN": {"without_the_guest": {"stacking": "cubic", "neighbours_ang": "4 Ga at 2.456"}, "neighbours_ang": "2 Ga at 2.073, 2 Ga at 2.076", "move_off_the_site_ang": 0.0, "bader_charge_e": -1.4, "gap_on_a_mesh_that_misses_the_band_edges_eV": 1.36}}, {"height_ang": 12.7, "role": "the reference", "stands_at_eV": 0.0, "r2SCAN": {"without_the_guest": {"stacking": "cubic", "neighbours_ang": "4 Ga at 2.456"}, "neighbours_ang": "4 Ga at 2.075", "move_off_the_site_ang": 0.0, "bader_charge_e": -1.4, "gap_on_a_mesh_that_misses_the_band_edges_eV": 1.36}}], "change_in_the_fault's_energy_for_each_percent_of_those_sites_mJ_per_m2": {"about": "It's an estimate for dilute guests spread at random, with no segregation. One part sums the energies on the 3 atomic planes of As nearest the fault, and is uncertain by about 0.2, from the reference alone. The other is from the fault's own stress, as each per cent changes the lattice by −0.211%, taken as alike along all axes.", "r2SCAN": -0.6, "its_parts": {"from_the_sites": 0.8, "from_the_lattice": -1.4}}, "relaxation_volume_at_the_reference_from_the_cell's_pressure_r2SCAN_ang3": -28.9, "clean_fault_r2SCAN": {"energy_mJ_per_m2": 51.6, "expansion_along_the_normal_ang": 0.034, "volume_for_each_site_ang3": 22.84}, "perfect_crystal_r2SCAN": {"space_group": "F-43m (216)", "unstrained_cell_to_which_the_indices_refer": {"a_ang": 5.672, "b_ang": 5.672, "c_ang": 5.672, "alpha": 90.0, "beta": 90.0, "gamma": 90.0}, "bulk_modulus_at_fixed_shape_and_sites_GPa": 74, "unstrained_gap_on_its_own_denser_mesh_eV": 0.98}, "structures_r2SCAN": {"about": "The atoms are those nearest the guest, in Å from it, with z along the fault's normal.", "cell_ang": [[12.032, -6.947, 0.0], [0.0, 13.893, 0.0], [0.0, 0.0, 26.231]], "at_a_height_of_-0.41_ang": ["N 0.000 0.000 0.000", "Ga 1.693 0.977 0.690", "Ga -1.694 0.976 0.690", "Ga -0.001 -1.956 0.689", "Ga 0.001 0.000 -2.081", "As 1.942 3.383 -0.012", "As 3.901 -0.011 -0.012", "As -3.902 -0.011 -0.012", "As -1.944 3.383 -0.012", "As 1.944 1.121 3.194", "As -1.960 -3.375 -0.012", "As 1.959 -3.376 -0.012", "As -0.001 -2.247 3.194", "As -1.945 1.121 3.195", "As -1.951 1.127 -3.196", "As 1.952 1.127 -3.196", "As 0.000 -2.254 -3.196", "Ga 0.000 -0.001 4.160"], "at_the_reference": ["N 0.000 0.000 0.000", "Ga 0.000 0.001 -2.072", "Ga -1.695 -0.978 0.690", "Ga 0.001 1.958 0.690", "Ga 1.696 -0.978 0.690", "As -0.001 -2.251 -3.176", "As -1.949 -1.124 3.179", "As 1.950 1.127 -3.176", "As 0.000 2.250 3.178", "As 1.948 -1.125 3.179", "As -1.950 1.126 -3.176", "As -1.951 -3.383 0.001", "As 1.951 -3.383 0.001", "As 3.906 0.003 0.001", "As -3.906 0.003 0.001", "As -1.955 3.382 0.001", "As 1.956 3.382 0.001"]}, "run_times": ["r²SCAN relaxation of the perfect crystal, in VASP (2 atoms): 119 s on 16 vCPUs (AMD EPYC).", "r²SCAN relaxation of a fault, with single points of it and of the perfect crystal, in VASP (16 atoms): 490 s on 32 vCPUs (AMD EPYC).", "a search of a guest's sites and forms on the learned potential PET-MAD (192 atoms): 89 s on 16 vCPUs (AMD EPYC).", "r²SCAN runs of the wide cell without a guest, in VASP, 2 runs (192 atoms): 737 to 1,644 s each on 32 vCPUs (AMD EPYC, Intel Xeon).", "r²SCAN relaxation and single point of a guest at one site, in VASP, 5 runs (192 atoms): 3,085 to 5,457 s each on 32 vCPUs (AMD EPYC, Intel Xeon).", "HSE06 single points on r²SCAN's structures, in VASP, 4 runs (192 atoms): 3,495 to 4,153 s each on 60 vCPUs (AMD EPYC, Intel Xeon).", "PBEsol search for the perfect crystal's volume, in VASP (2 atoms): 22 s on 16 vCPUs (Intel Xeon).", "PBEsol single points on r²SCAN's structures, in VASP, 4 runs (192 atoms): 494 to 639 s each on 32 vCPUs (AMD EPYC)."]}